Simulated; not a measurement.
{"series": "Reactions with SiH4 in the gas: silylation, by its H–SiH3, at a precursor's H", "what_changes": "the precursor, which may be a fragment of one or the product of its earlier exchanges, and may never have been made", "about": "These values are gathered from the members' own records, and the series may have further members that aren't given here. A pair of members is compared in the methods that have both. The methods disagree on it if two put it in opposite orders, each by more than any stated margin, and it's otherwise too close to tell if one is within that margin. Signs are counted likewise. A percentage is null where the mean size is within the margin. Agreement between methods doesn't show that they're right.", "quantities": [{"quantity": "the reaction's enthalpy at 298 K, in kJ/mol", "methods_and_checks": ["Single points in def2-TZVPD in PySCF, on ωB97X-D3(BJ) structures (or in a few cases ωB97X-V's) that the learned potential OrbMol-v2 proposed, with harmonic thermal terms. Each is one reaction of free molecules in the gas, which was listed by rule, and the pair may react faster in another way. Against measurements on small molecules, ωB97M-V missed three of our five marks. Its reaction enthalpies are off by 7 kJ/mol on average (8%) in 27 cases with no transition metal, which passed, and by 20 (24%) in 14 with one, which missed. Its 16 rates of abstraction are off threefold on average, which passed. Its 12 other rates are off twentyfold, and their changes between like cases by 106%, which missed. The worst are its only two of transition metals: Ti(NMe2)4 with NH3 is ten million times too slow, for no known reason, and Fe(CO)4 with H2, which changes spin, 20,000 times too fast. Its 20 activation energies are off by 7 kJ/mol (42%), which missed. In that order CCSD(T), which lacks that Ti case, is off by 6%, 16%, elevenfold, eightfold and 21%. Four more cases have no calculated rate. Nearly all the rates are of silanes and germanes, and none is of Mo, W, Ru, Rh or Ir, nor of an exchange between centres, a silylation, an addition to an oxo or a transfer of O."], "members": [{"member": "AlH(CH3)2 + SiH4 → Al(SiH3)(CH3)2 + H2", "ωB97M-V": 17.1, "PW6B95-D3(BJ)": 7.5, "PBE0-D3(BJ)": 1.2, "r²SCAN-D4": 4.0}, {"member": "GeH4 + SiH4 → GeH3SiH3 + H2", "ωB97M-V": 2.4, "PW6B95-D3(BJ)": -2.6, "PBE0-D3(BJ)": -6.7, "r²SCAN-D4": -6.2}, {"member": "IrH(CO)4 + SiH4 → Ir(SiH3)(CO)4 + H2", "ωB97M-V": -21.7, "PW6B95-D3(BJ)": -24.5, "PBE0-D3(BJ)": -27.2, "r²SCAN-D4": -26.3}, {"member": "MoH2(EtCp)2 + SiH4 → MoH(EtCp)2(SiH3) + H2 (EtCp is ethylcyclopentadienyl, C7H9)", "ωB97M-V": -31.2, "PW6B95-D3(BJ)": -40.3, "PBE0-D3(BJ)": -36.3, "r²SCAN-D4": -26.2}, {"member": "MoH2Cp2 + SiH4 → MoH(SiH3)Cp2 + H2 (Cp is cyclopentadienyl, C5H5)", "ωB97M-V": -26.5, "PW6B95-D3(BJ)": -33.4, "PBE0-D3(BJ)": -31.5, "r²SCAN-D4": -22.8}, {"member": "MoHCp(CO)3 + SiH4 → Mo(SiH3)Cp(CO)3 + H2 (Cp is cyclopentadienyl, C5H5)", "note": "Its own record has doubts.", "ωB97M-V": -25.5, "PW6B95-D3(BJ)": -34.2, "PBE0-D3(BJ)": -34.8, "r²SCAN-D4": -32.5}, {"member": "NbH3Cp2 + SiH4 → NbH2(SiH3)Cp2 + H2 (Cp is cyclopentadienyl, C5H5)", "note": "Its own record has doubts.", "ωB97M-V": -31.2, "PW6B95-D3(BJ)": -41.6, "PBE0-D3(BJ)": -40.1, "r²SCAN-D4": -31.5}, {"member": "RhH(CO)4 + SiH4 → Rh(SiH3)(CO)4 + H2", "ωB97M-V": -26.8, "PW6B95-D3(BJ)": -31.7, "PBE0-D3(BJ)": -34.1, "r²SCAN-D4": -35.0}, {"member": "SiH(CH3)3 + SiH4 → CH3Si(CH3)2SiH3 + H2", "ωB97M-V": 21.2, "PW6B95-D3(BJ)": 13.9, "PBE0-D3(BJ)": 7.2, "r²SCAN-D4": 10.1}, {"member": "SiH(N(CH3)2)3 + SiH4 → CH3N(CH3)Si(N(CH3)2)(SiH3)N(CH3)CH3 + H2", "ωB97M-V": 24.9, "PW6B95-D3(BJ)": 15.9, "PBE0-D3(BJ)": 11.0, "r²SCAN-D4": 13.8}, {"member": "SiH2Cl2 + SiH4 → SiH3SiHCl2 + H2", "ωB97M-V": 18.4, "PW6B95-D3(BJ)": 10.7, "PBE0-D3(BJ)": 5.0, "r²SCAN-D4": 7.6}, {"member": "SiH2I2 + SiH4 → SiH3SiHI2 + H2", "ωB97M-V": 9.3, "PW6B95-D3(BJ)": 0.6, "PBE0-D3(BJ)": -4.6, "r²SCAN-D4": -1.4}, {"member": "SiH3N(CH3)2 + SiH4 → CH3N(CH3)SiH2SiH3 + H2", "ωB97M-V": 21.6, "PW6B95-D3(BJ)": 14.1, "PBE0-D3(BJ)": 8.1, "r²SCAN-D4": 10.5}, {"member": "SiHCl3 + SiH4 → SiH3SiCl3 + H2", "ωB97M-V": 15.1, "PW6B95-D3(BJ)": 7.3, "PBE0-D3(BJ)": 1.8, "r²SCAN-D4": 4.7}, {"member": "TaH3Cp2 + SiH4 → TaH2(SiH3)Cp2 + H2 (Cp is cyclopentadienyl, C5H5)", "note": "Its own record has doubts.", "ωB97M-V": -25.7, "PW6B95-D3(BJ)": -34.2, "PBE0-D3(BJ)": -35.2, "r²SCAN-D4": -26.6}, {"member": "WH2Cp2 + SiH4 → WH(SiH3)Cp2 + H2 (Cp is cyclopentadienyl, C5H5)", "ωB97M-V": -20.2, "PW6B95-D3(BJ)": -26.9, "PBE0-D3(BJ)": -26.2, "r²SCAN-D4": -18.3}], "agreement": {"margin": 4.0, "all methods": {"on_each_member's_sign": {"agree": 12, "disagree": 1, "too_close_to_tell": 3}, "on_each_pair's_order": {"agree": 93, "disagree": 2, "too_close_to_tell": 25}}, "PW6B95-D3(BJ) against ωB97M-V": {"on_each_member's_sign": {"agree": 14, "disagree": 0, "too_close_to_tell": 2}, "on_each_pair's_order": {"agree": 101, "disagree": 0, "too_close_to_tell": 19}, "mean_difference": -7.54, "mean_absolute_difference_as_percent_of_the_mean_size": 35.6, "mean_absolute_difference_in_changes_between_members_as_percent_of_their_mean_size": 8.6}, "PBE0-D3(BJ) against ωB97M-V": {"on_each_member's_sign": {"agree": 12, "disagree": 1, "too_close_to_tell": 3}, "on_each_pair's_order": {"agree": 98, "disagree": 0, "too_close_to_tell": 22}, "mean_difference": -10.2, "mean_absolute_difference_as_percent_of_the_mean_size": 48.3, "mean_absolute_difference_in_changes_between_members_as_percent_of_their_mean_size": 16.9}, "r²SCAN-D4 against ωB97M-V": {"on_each_member's_sign": {"agree": 13, "disagree": 0, "too_close_to_tell": 3}, "on_each_pair's_order": {"agree": 94, "disagree": 2, "too_close_to_tell": 24}, "mean_difference": -6.08, "mean_absolute_difference_as_percent_of_the_mean_size": 35.0, "mean_absolute_difference_in_changes_between_members_as_percent_of_their_mean_size": 26.5}}}, {"quantity": "the enthalpy of the fastest path's highest saddle over the free reactants at 298 K, in kJ/mol", "methods_and_checks": ["Single points in def2-TZVPD in PySCF, on ωB97X-D3(BJ) structures (or in a few cases ωB97X-V's) that the learned potential OrbMol-v2 proposed, with harmonic thermal terms. Each is one reaction of free molecules in the gas, which was listed by rule, and the pair may react faster in another way. Against measurements on small molecules, ωB97M-V missed three of our five marks. Its reaction enthalpies are off by 7 kJ/mol on average (8%) in 27 cases with no transition metal, which passed, and by 20 (24%) in 14 with one, which missed. Its 16 rates of abstraction are off threefold on average, which passed. Its 12 other rates are off twentyfold, and their changes between like cases by 106%, which missed. The worst are its only two of transition metals: Ti(NMe2)4 with NH3 is ten million times too slow, for no known reason, and Fe(CO)4 with H2, which changes spin, 20,000 times too fast. Its 20 activation energies are off by 7 kJ/mol (42%), which missed. In that order CCSD(T), which lacks that Ti case, is off by 6%, 16%, elevenfold, eightfold and 21%. Four more cases have no calculated rate. Nearly all the rates are of silanes and germanes, and none is of Mo, W, Ru, Rh or Ir, nor of an exchange between centres, a silylation, an addition to an oxo or a transfer of O."], "members": [{"member": "AlH(CH3)2 + SiH4 → Al(SiH3)(CH3)2 + H2", "ωB97M-V": 108.2, "PW6B95-D3(BJ)": 93.0, "PBE0-D3(BJ)": 76.7, "r²SCAN-D4": 74.2}, {"member": "GeH4 + SiH4 → GeH3SiH3 + H2", "ωB97M-V": 295.0, "PW6B95-D3(BJ)": 281.4, "PBE0-D3(BJ)": 266.3, "r²SCAN-D4": 266.6}, {"member": "IrH(CO)4 + SiH4 → Ir(SiH3)(CO)4 + H2", "ωB97M-V": 241.7, "PW6B95-D3(BJ)": 227.6, "PBE0-D3(BJ)": 215.6, "r²SCAN-D4": 215.5}, {"member": "MoH2(EtCp)2 + SiH4 → MoH(EtCp)2(SiH3) + H2 (EtCp is ethylcyclopentadienyl, C7H9)", "ωB97M-V": 201.0, "PW6B95-D3(BJ)": 177.6, "PBE0-D3(BJ)": 171.5, "r²SCAN-D4": 178.1}, {"member": "MoH2Cp2 + SiH4 → MoH(SiH3)Cp2 + H2 (Cp is cyclopentadienyl, C5H5)", "ωB97M-V": 204.8, "PW6B95-D3(BJ)": 182.6, "PBE0-D3(BJ)": 174.7, "r²SCAN-D4": 180.4}, {"member": "MoHCp(CO)3 + SiH4 → Mo(SiH3)Cp(CO)3 + H2 (Cp is cyclopentadienyl, C5H5)", "note": "Its own record has doubts.", "ωB97M-V": 191.7, "PW6B95-D3(BJ)": 182.9, "PBE0-D3(BJ)": 172.2, "r²SCAN-D4": 171.9}, {"member": "NbH3Cp2 + SiH4 → NbH2(SiH3)Cp2 + H2 (Cp is cyclopentadienyl, C5H5)", "note": "Its own record has doubts.", "ωB97M-V": 212.0, "PW6B95-D3(BJ)": 192.8, "PBE0-D3(BJ)": 188.0, "r²SCAN-D4": 196.7}, {"member": "RhH(CO)4 + SiH4 → Rh(SiH3)(CO)4 + H2", "ωB97M-V": 224.7, "PW6B95-D3(BJ)": 207.1, "PBE0-D3(BJ)": 196.9, "r²SCAN-D4": 194.1}, {"member": "SiH(CH3)3 + SiH4 → CH3Si(CH3)2SiH3 + H2", "ωB97M-V": 305.0, "PW6B95-D3(BJ)": 287.2, "PBE0-D3(BJ)": 275.4, "r²SCAN-D4": 274.8}, {"member": "SiH(N(CH3)2)3 + SiH4 → CH3N(CH3)Si(N(CH3)2)(SiH3)N(CH3)CH3 + H2", "ωB97M-V": 283.4, "PW6B95-D3(BJ)": 263.0, "PBE0-D3(BJ)": 252.6, "r²SCAN-D4": 251.7}, {"member": "SiH2Cl2 + SiH4 → SiH3SiHCl2 + H2", "ωB97M-V": 278.3, "PW6B95-D3(BJ)": 262.5, "PBE0-D3(BJ)": 246.1, "r²SCAN-D4": 248.1}, {"member": "SiH2I2 + SiH4 → SiH3SiHI2 + H2", "ωB97M-V": 272.8, "PW6B95-D3(BJ)": 253.2, "PBE0-D3(BJ)": 238.0, "r²SCAN-D4": 242.2}, {"member": "SiH3N(CH3)2 + SiH4 → CH3N(CH3)SiH2SiH3 + H2", "ωB97M-V": 231.8, "PW6B95-D3(BJ)": 214.0, "PBE0-D3(BJ)": 197.6, "r²SCAN-D4": 196.4}, {"member": "SiHCl3 + SiH4 → SiH3SiCl3 + H2", "ωB97M-V": 293.7, "PW6B95-D3(BJ)": 276.8, "PBE0-D3(BJ)": 259.9, "r²SCAN-D4": 262.7}, {"member": "WH2Cp2 + SiH4 → WH(SiH3)Cp2 + H2 (Cp is cyclopentadienyl, C5H5)", "ωB97M-V": 209.4, "PW6B95-D3(BJ)": 188.7, "PBE0-D3(BJ)": 180.9, "r²SCAN-D4": 188.2}], "agreement": {"margin": 4.0, "all methods": {"on_each_member's_sign": {"agree": 15, "disagree": 0}, "on_each_pair's_order": {"agree": 96, "disagree": 1, "too_close_to_tell": 8}}, "PW6B95-D3(BJ) against ωB97M-V": {"on_each_member's_sign": {"agree": 15, "disagree": 0}, "on_each_pair's_order": {"agree": 99, "disagree": 1, "too_close_to_tell": 5}, "mean_difference": -17.5, "mean_absolute_difference_as_percent_of_the_mean_size": 7.4, "mean_absolute_difference_in_changes_between_members_as_percent_of_their_mean_size": 7.2}, "PBE0-D3(BJ) against ωB97M-V": {"on_each_member's_sign": {"agree": 15, "disagree": 0}, "on_each_pair's_order": {"agree": 99, "disagree": 0, "too_close_to_tell": 6}, "mean_difference": -29.4, "mean_absolute_difference_as_percent_of_the_mean_size": 12.4, "mean_absolute_difference_in_changes_between_members_as_percent_of_their_mean_size": 7.6}, "r²SCAN-D4 against ωB97M-V": {"on_each_member's_sign": {"agree": 15, "disagree": 0}, "on_each_pair's_order": {"agree": 98, "disagree": 0, "too_close_to_tell": 7}, "mean_difference": -27.5, "mean_absolute_difference_as_percent_of_the_mean_size": 11.6, "mean_absolute_difference_in_changes_between_members_as_percent_of_their_mean_size": 10.9}}}]}